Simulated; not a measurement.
{"formula": "Ca4Au5Ga3", "space_group": "Cm", "property": "plasma frequency and Fermi velocity", "method": {"name": "r²SCAN", "program": "The DFT code and BoltzTraP2 26.3.1", "known_error": "In our tests on 28 metals, its plasma frequencies missed the measured ones by 13% in the median and were mostly too high, most of all in the magnets Fe and FeSn, at 1.7 and 2.6 times the measured."}, "notes": ["BoltzTraP2 interpolated the bands from 1643 irreducible k-points. The sums over the Fermi surface are at 300 K, without spin–orbit coupling. The plasma frequency is Drude's, unscreened. All electrons are taken to have one mean free path λ, which isn't calculated. Correlations that make electrons heavier are left out."], "structure": {"cell": {"a": 10.727, "b": 4.539, "c": 10.683, "beta": 93.69}, "sites": [["Ca", "2a", 0, 0, 0], ["Ca", "2a", 0.1918, 0, 0.2902], ["Ca", "2a", 0.4894, 0, 0.4969], ["Ca", "2a", 0.7017, 0, 0.7919], ["Au", "2a", 0.1902, 0, 0.5815], ["Au", "2a", 0.4149, 0, 0.8], ["Au", "2a", 0.4847, 0, 0.1933], ["Au", "2a", 0.7131, 0, 0.0781], ["Au", "2a", 0.8944, 0, 0.3093], ["Ga", "2a", 0.298, 0, 0.0093], ["Ga", "2a", 0.7891, 0, 0.5185], ["Ga", "2a", 0.9819, 0, 0.6998]], "relaxed_in": "r²SCAN", "starting_structure": "a guess, made by putting other elements into another crystal's structure, and relaxing or resizing it with learned potentials"}, "values": {"plasma_frequency_eV": 3.19, "rms_fermi_velocity_1e5_m_per_s": 4.69, "resistivity_times_mean_free_path_1e-16_ohm_m2": 25.8, "lowest_plasma_frequency_eV": 2.22, "highest_plasma_frequency_eV": 4.09, "resistivity_times_mean_free_path_along_best_axis_1e-16_ohm_m2": 16.0, "resistivity_times_mean_free_path_along_worst_axis_1e-16_ohm_m2": 42.4}, "ground_state": {"method": "r²SCAN", "program": "dft", "energy_above_hull_meV_per_atom": 1, "magnetic_order": "none"}, "notes_on_the_results": {"notes": ["The plasma frequency is 4.09 eV along b, 2.98 at 7° from [10−1] and 2.22 at 7° from [101], with a root mean square of 3.19. On their own k-mesh, these sums have 0.38 states per eV and atom at the Fermi level.", "The resistivity times λ is 16.0 × 10⁻¹⁶ Ω m² along b, 32.8 at 3° from [10−1] and 42.4 at 3° from [101], with a harmonic mean of 25.8."]}, "run_times": {"this_property": ["r²SCAN single point with band energies, 8 runs (12 atoms, 180 k-points): from 19 s (bands at 86 k-points) to 99 s (bands at 320 k-points) on 16 vCPUs, summing to 7.0 min.", "BoltzTraP2, band interpolation and Boltzmann transport, 4 runs (12 atoms, 7 bands): from 3 s (86 irreducible k-points) to 12 s (1,643 irreducible k-points) on 4 vCPUs (Intel Xeon), summing to 25 s.", "Together these used 1.9 vCPU-hours."]}}